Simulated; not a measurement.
{"material": "F-43m BeS(110) on I-42d AgAlS₂(101)", "family": "junctions of semiconductors and insulators", "design": {"substrate": "AgAlS2", "film": "BeS", "fit": 1}, "method": "One abrupt interface between two stoichiometric slabs in vacuum, at 0 K, with the film strained to the substrate. Indices are on the axes of each space group's standard setting. Each crystal was relaxed beforehand in r²SCAN+rVV10 in VASP. The learned potential PET-MAD ranked its faces and endings, and with D3 chose the arrangement, and but for magnetic metals and some other magnets set the film's thinning and inner displacements and each slab's far face, which DFT holds as they are. r²SCAN+rVV10 in our DFT code (PAW, 480 eV, dipole correction) relaxed up to 6 Å on each side of the interface, and the same atoms of each slab alone, for up to three pairs of endings. The values are those of the pair with the highest work of separation less the cost of its two cuts, which is the potential's less what the bare slabs gain in DFT. Band edges are those of the unstrained bulk crystals in HSE06, plus any spin–orbit shift from r²SCAN in VASP, lined up by the atoms' potentials in each slab's middle, and followed to the interface along any field there.", "check_against_measurements": {"summary": "The valence offsets were compared with published measurements on 103 pairs, whatever face was measured, and the conduction offsets on 40, many of them derived from measured gaps. They were 0.91 and 0.93 eV off (root mean square). Half of the valence offsets were within 0.38 eV, but 19 missed by over 1 eV, and the worst by 3.9 eV. Sorted afterwards, those with a face that is said to be made neutral by a partly filled plane, or with a warning of a field, did no better than predicting no change, and those with a gap of over 6 eV were about 1.2 eV off. The work and the dipole are unchecked. About a fifth of the library was added after this comparison: most of its magnets, ordered alloys and semimetals, every crystal of over 24 atoms, and those with Pr, Nd or a noble gas.", "properties": {"valence offset": {"bar": "missed, with a mean error in a change of 0.92 eV, against a bar of 0.35 and 1.76 for predicting no change", "least_change_taken_as_resolved": "0.95 eV"}, "conduction offset": {"bar": "missed, with a mean error in a change of 0.70 eV, against a bar of 0.35 and 1.42 for predicting no change", "least_change_taken_as_resolved": "0.95 eV"}}}, "known_limit": "Our DFT code often warns that a k-mesh, which is shifted off Γ, lacks the crystal's symmetry. For 107 bulk crystals with that warning, the HSE06 gaps were within 0.1 eV of VASP's. Its effect on the slabs is untested.", "warnings": ["Nothing tests how far the two crystals would react in time, or whether this interface could be grown. Other faces, endings or oxygen contents can give very different values."], "caution": "Some of these results are doubtful; see the notes after them.", "substrate": {"formula": "AgAlS2", "space_group": "I-42d", "lattice_lengths_A": [5.707, 5.707, 10.278], "face": "(101)", "cells_in_the_ending": 1, "outer_planes_before_relaxing": "Ag, S at 0.6 Å, Ag at 1.2 Å, S at 2.1 Å", "on_the_relaxed_bare_face": "each element's outermost atom lies at a depth of 0.0 Å for S, 0.4 Å for Ag and 2.0 Å for Al", "hse06_gap_eV": 3.19, "r2scan_rvv10_gap_without_spin_orbit_coupling_eV": 2.51, "spin_orbit_coupling_included": true, "bare_ionisation_energy_eV": 6.63, "bare_electron_affinity_eV": 3.44}, "film": {"formula": "BeS", "space_group": "F-43m", "lattice_lengths_A": [4.865, 4.865, 4.865], "face": "(110)", "cells_in_the_ending": 1, "outer_planes_before_relaxing": "BeS, BeS at 1.7 Å", "on_the_relaxed_bare_face": "each element's outermost atom lies at a depth of 0.0 Å for S and 0.5 Å for Be", "note": "The lattice lengths are the unstrained crystal's, and the bare levels the strained film's.", "hse06_gap_eV": 4.08, "r2scan_rvv10_gap_without_spin_orbit_coupling_eV": 3.53, "spin_orbit_coupling_included": false, "bare_ionisation_energy_eV": 7.18, "bare_electron_affinity_eV": 3.1}, "fit": "6 cells of BeS(110) on 3 of AgAlS₂(101), with [1-10] along [1-3-1], in 100.6 Å² and 228 atoms; the film is strained by +1.6% and −1.3% in the plane and +0.2% along its normal", "values": {"valence_offset_eV": -0.58, "conduction_offset_eV": 0.31, "work_of_separation_J_per_m2": 0.4, "shortest_distance_across_A": 2.09, "interface_dipole_eV": -0.03, "alignment": "straddling (type I), with the lower conduction edge in AgAlS₂ and the higher valence edge in AgAlS₂"}, "standard_errors": {}, "definitions": {"valence_offset_eV": "The film's valence edge less the substrate's.", "conduction_offset_eV": "The film's conduction edge less the substrate's.", "work_of_separation_J_per_m2": "The energy to part the interface into two relaxed slabs, with the film still strained.", "shortest_distance_across_A": "The shortest distance between an atom of the substrate and one of the film.", "interface_dipole_eV": "How far joining raises the film's levels against the substrate's, from where a common vacuum level puts them."}, "search": ["the learned potential PET-MAD, with D3's dispersion, relaxed 64 placings of 2 pairs of endings, and has a work of separation of 0.44 J/m² for this one", "AgAlS₂ ends, before relaxing and in one cell of its face, in Ag, S at 0.6 Å, Ag at 1.2 Å, S at 2.1 Å", "BeS ends, before relaxing and in one cell of its face, in BeS, BeS at 1.7 Å"], "other_endings": ["in the same DFT with AgAlS₂ ending in S, Al at 0.4 Å, S at 1.0 Å, Al at 1.7 Å, which ranks 0.17 J/m² behind: valence offset −0.36 eV, conduction offset +0.53 eV, dipole −0.15 eV and work of separation 0.23 J/m², with a bare ionisation energy of 6.97 eV for AgAlS₂ and Be–S nearest across (its joined cell's furthest atom, of S, moved 1.03 Å)"], "bonding": "shortest distance across 2.09 Å (Be–S, the film's atom first); contacts within 1.17 times their covalent radii and 0.7 Å of both atoms' shortest: Be–S 2.0 per nm² at 2.09–2.14 Å, S–Ag 5.0 per nm² at 2.53–2.79 Å, Be–Ag 1.0 per nm² at 2.70 Å", "structure": {"cell_A": [[8.561, 5.878, 0.0], [-8.561, 5.878, 0.0], [0.0, 0.0, 51.2]], "symbols": "S Al S Al S Ag S Ag S Al S Al S Ag S Ag S Al S Al S Ag S Ag S Al S Al S Ag S Ag S Al S Al S Ag S Ag S Al S Al S Ag S Ag S Al S Al S Ag S Ag S Al S Al S Ag S Ag S Al S Al S Ag S Ag S Al S Al S Ag S Ag S Al S Al S Ag S Ag S Al S Al S Ag S Ag Be S Be S Be S Be S Be S Be S Be S Be S Be S Be S Be S Be S Be S Be S Be S Be S Be S Be S Be S Be S Be S Be S Be S Be S Be S Be S Be S Be S Be S Be S Be S Be S Be S Be S Be S Be S Be S Be S Be S Be S Be S Be S Be S Be S Be S Be S Be S Be S Be S Be S Be S Be S Be S Be S Be S Be S Be S Be S Be S Be S Be S Be S Be S Be S Be S Be S", "substrate_atoms": 96, "positions_from_the_learned_potential_A": [[1.36, 6.23, 6.67], [0.36, 7.85, 7.68], [1.23, 9.85, 7.47], [-0.02, 11.55, 8.22], [-1.54, 7.48, 8.74], [2.72, 9.46, 9.48], [-4.02, 5.25, 10.15], [0.01, 7.07, 10.73], [1.43, 9.01, 11.62], [0.0, 10.71, 12.02], [-1.68, 6.64, 12.64], [2.85, 8.46, 13.27], [-4.28, 4.28, 13.67], [-0.0, 6.21, 14.51], [1.68, 8.03, 15.14], [0.0, 9.85, 15.76], [-1.43, 5.91, 16.6], [2.85, 7.6, 17.01], [-4.53, 3.54, 17.63], [-5.71, 5.35, 18.26], [1.43, 7.05, 18.66], [0.0, 8.99, 19.5], [-6.88, 4.92, 20.13], [2.81, 6.71, 20.76], [-1.42, 8.54, 21.64], [-5.8, 4.48, 22.08], [1.23, 6.27, 22.7], [-0.01, 8.02, 23.35], [1.4, 9.74, 23.82], [-2.75, 6.09, 24.02], [-1.11, 7.5, 25.24], [3.23, 8.38, 24.82], [-4.35, 6.23, 6.67], [-5.34, 7.85, 7.68], [4.09, 3.97, 7.47], [2.83, 5.67, 8.22], [1.32, 1.6, 8.74], [-2.99, 9.46, 9.48], [7.4, 5.25, 10.15], [-5.7, 7.07, 10.73], [4.28, 3.14, 11.62], [2.85, 4.83, 12.02], [-7.39, 6.64, 12.64], [-2.85, 8.46, 13.27], [-1.43, 10.15, 13.67], [-5.71, 6.21, 14.51], [-4.03, 8.03, 15.14], [2.85, 3.97, 15.76], [-7.13, 5.91, 16.6], [-2.85, 7.6, 17.01], [-1.68, 9.42, 17.63], [5.71, 5.35, 18.26], [-4.28, 7.05, 18.66], [2.85, 3.11, 19.5], [4.53, 4.92, 20.13], [-3.03, 6.66, 20.91], [1.42, 2.86, 21.56], [5.79, 4.45, 21.95], [-4.86, 6.41, 22.84], [2.66, 2.54, 23.4], [4.2, 4.2, 23.51], [8.06, 5.66, 24.86], [1.41, 3.13, 25.2], [-3.08, 8.86, 25.15], [7.07, 6.23, 6.67], [-2.49, 1.97, 7.68], [-1.62, 3.97, 7.47], [-2.88, 5.67, 8.22], [4.17, 7.48, 8.74], [-0.14, 3.59, 9.48], [1.69, 5.25, 10.15], [5.71, 7.07, 10.73], [-1.43, 3.14, 11.62], [-2.85, 4.83, 12.02], [4.03, 6.64, 12.64], [0.0, 2.58, 13.27], [1.43, 4.28, 13.67], [5.71, 6.21, 14.51], [-1.18, 2.15, 15.14], [-2.85, 3.97, 15.76], [4.28, 5.91, 16.6], [-0.0, 1.72, 17.01], [1.18, 3.54, 17.63], [0.0, 5.35, 18.26], [-1.43, 1.17, 18.66], [-2.85, 3.11, 19.5], [-1.18, 4.92, 20.13], [0.16, 0.95, 20.59], [4.21, 8.66, 21.57], [-0.01, 4.52, 21.99], [7.15, 6.19, 22.42], [-2.75, 2.05, 23.05], [-1.6, 3.95, 23.42], [2.23, 5.63, 25.04], [5.32, 7.08, 25.02], [-1.11, 2.57, 25.64], [-0.66, 0.57, 44.05], [-1.56, 4.71, 44.53], [-0.87, 3.78, 42.78], [-1.59, 1.82, 42.73], [-0.86, 0.84, 41.0], [-1.59, 4.75, 41.03], [-0.87, 3.78, 39.3], [-1.59, 1.81, 39.3], [-0.87, 0.84, 37.58], [-1.59, 4.75, 37.58], [-0.87, 3.78, 35.85], [-1.59, 1.81, 35.85], [-0.87, 0.84, 34.13], [-1.59, 4.75, 34.13], [-0.87, 3.78, 32.41], [-1.59, 1.81, 32.41], [-0.87, 0.84, 30.71], [-1.58, 4.75, 30.68], [-0.84, 3.81, 28.95], [-1.6, 1.84, 28.99], [-0.69, 0.63, 27.64], [-1.58, 4.71, 27.2], [-3.51, 4.49, 44.05], [-4.41, 8.62, 44.53], [-3.72, 7.7, 42.78], [-4.45, 5.73, 42.73], [-3.72, 4.76, 41.0], [-4.44, 8.67, 41.03], [-3.72, 7.7, 39.3], [-4.45, 5.73, 39.3], [-3.72, 4.76, 37.58], [-4.45, 8.67, 37.58], [-3.72, 7.7, 35.85], [-4.45, 5.73, 35.85], [-3.72, 4.76, 34.13], [-4.45, 8.67, 34.13], [-3.72, 7.7, 32.41], [-4.45, 5.73, 32.41], [-3.71, 4.76, 30.73], [-4.44, 8.69, 30.7], [-3.68, 7.73, 28.98], [-4.46, 5.8, 29.04], [-3.52, 4.62, 27.74], [-4.44, 8.64, 27.28], [2.19, 2.53, 44.05], [1.3, 6.67, 44.53], [1.99, 5.74, 42.78], [1.26, 3.78, 42.73], [1.99, 2.8, 41.0], [1.27, 6.71, 41.03], [1.99, 5.74, 39.3], [1.26, 3.77, 39.3], [1.99, 2.8, 37.58], [1.26, 6.71, 37.58], [1.99, 5.74, 35.85], [1.26, 3.77, 35.85], [1.99, 2.8, 34.13], [1.26, 6.71, 34.13], [1.99, 5.74, 32.41], [1.26, 3.77, 32.41], [1.98, 2.81, 30.66], [1.27, 6.68, 30.67], [1.99, 5.68, 28.94], [1.27, 3.72, 28.86], [2.02, 2.6, 27.12], [1.39, 6.68, 27.2], [-0.66, 6.45, 44.05], [-1.56, 10.58, 44.53], [-0.87, 9.66, 42.78], [-1.59, 7.69, 42.73], [-0.86, 6.72, 41.0], [-1.59, 10.63, 41.03], [-0.87, 9.66, 39.3], [-1.59, 7.69, 39.3], [-0.87, 6.72, 37.58], [-1.59, 10.63, 37.58], [-0.87, 9.66, 35.85], [-1.59, 7.69, 35.85], [-0.87, 6.72, 34.13], [-1.59, 10.63, 34.13], [-0.87, 9.66, 32.41], [-1.59, 7.69, 32.41], [-0.86, 6.72, 30.67], [-1.6, 10.62, 30.68], [-0.89, 9.62, 28.95], [-1.55, 7.65, 28.89], [-0.71, 6.64, 27.15], [-1.58, 10.61, 27.21], [5.05, 4.49, 44.05], [4.15, 8.62, 44.53], [4.84, 7.7, 42.78], [4.12, 5.73, 42.73], [4.84, 4.76, 41.0], [4.12, 8.67, 41.03], [4.84, 7.7, 39.3], [4.12, 5.73, 39.3], [4.84, 4.76, 37.58], [4.12, 8.67, 37.58], [4.84, 7.7, 35.85], [4.12, 5.73, 35.85], [4.84, 4.76, 34.13], [4.12, 8.67, 34.13], [4.84, 7.7, 32.41], [4.12, 5.73, 32.41], [4.85, 4.76, 30.72], [4.12, 8.68, 30.71], [4.84, 7.72, 28.99], [4.11, 5.76, 29.0], [4.99, 4.54, 27.66], [4.06, 8.8, 27.39], [2.19, 8.4, 44.05], [-7.26, 6.67, 44.53], [-6.58, 5.74, 42.78], [1.26, 9.65, 42.73], [1.99, 8.67, 41.0], [-7.29, 6.71, 41.03], [-6.57, 5.74, 39.3], [1.26, 9.65, 39.3], [1.99, 8.68, 37.58], [-7.3, 6.71, 37.58], [-6.57, 5.74, 35.85], [1.26, 9.65, 35.85], [1.99, 8.68, 34.13], [-7.3, 6.71, 34.13], [-6.57, 5.74, 32.41], [1.26, 9.65, 32.41], [1.98, 8.64, 30.74], [-7.31, 6.72, 30.69], [-6.6, 5.73, 28.98], [1.21, 9.66, 29.06], [2.14, 8.47, 27.76], [-7.28, 6.52, 27.2]], "relaxed_positions_A": [[1.36, 6.23, 6.67], [0.36, 7.85, 7.68], [1.23, 9.85, 7.47], [-0.02, 11.55, 8.22], [-1.54, 7.48, 8.74], [2.72, 9.46, 9.48], [-4.02, 5.25, 10.15], [0.01, 7.07, 10.73], [1.43, 9.01, 11.62], [0.0, 10.71, 12.02], [-1.68, 6.64, 12.64], [2.85, 8.46, 13.27], [-4.28, 4.28, 13.67], [0.0, 6.21, 14.51], [1.68, 8.03, 15.14], [0.0, 9.85, 15.76], [-1.43, 5.91, 16.6], [2.85, 7.6, 17.01], [-4.53, 3.54, 17.63], [-5.71, 5.35, 18.26], [1.43, 7.05, 18.66], [0.0, 8.99, 19.5], [-6.88, 4.92, 20.13], [2.83, 6.72, 20.75], [-1.43, 8.54, 21.63], [-5.81, 4.48, 22.08], [1.23, 6.28, 22.69], [-0.02, 8.03, 23.34], [1.4, 9.74, 23.84], [-2.75, 6.1, 23.98], [-1.1, 7.48, 25.23], [3.2, 8.35, 24.86], [-4.35, 6.23, 6.67], [-5.34, 7.85, 7.68], [4.09, 3.97, 7.47], [2.83, 5.67, 8.22], [1.32, 1.6, 8.74], [-2.99, 9.46, 9.48], [7.4, 5.25, 10.15], [-5.7, 7.07, 10.73], [4.28, 3.14, 11.62], [2.85, 4.83, 12.02], [-7.39, 6.64, 12.64], [-2.85, 8.46, 13.27], [-1.43, 10.15, 13.67], [-5.71, 6.21, 14.51], [-4.03, 8.03, 15.14], [2.85, 3.97, 15.76], [-7.13, 5.91, 16.6], [-2.85, 7.6, 17.01], [-1.68, 9.42, 17.63], [5.71, 5.35, 18.26], [-4.28, 7.05, 18.66], [2.85, 3.11, 19.5], [4.53, 4.92, 20.13], [-3.05, 6.64, 20.92], [1.41, 2.86, 21.57], [5.77, 4.44, 21.95], [-4.87, 6.41, 22.85], [2.65, 2.54, 23.4], [4.17, 4.21, 23.53], [7.92, 5.46, 24.78], [1.41, 3.09, 25.23], [-3.07, 8.86, 25.12], [7.07, 6.23, 6.67], [-2.49, 1.97, 7.68], [-1.62, 3.97, 7.47], [-2.88, 5.67, 8.22], [4.17, 7.48, 8.74], [-0.14, 3.59, 9.48], [1.69, 5.25, 10.15], [5.71, 7.07, 10.73], [-1.43, 3.14, 11.62], [-2.85, 4.83, 12.02], [4.03, 6.64, 12.64], [0.0, 2.58, 13.27], [1.43, 4.28, 13.67], [5.71, 6.21, 14.51], [-1.18, 2.15, 15.14], [-2.85, 3.97, 15.76], [4.28, 5.91, 16.6], [0.0, 1.72, 17.01], [1.18, 3.54, 17.63], [0.0, 5.35, 18.26], [-1.43, 1.17, 18.66], [-2.85, 3.11, 19.5], [-1.18, 4.92, 20.13], [0.15, 0.96, 20.58], [4.22, 8.68, 21.59], [-0.01, 4.52, 21.99], [7.13, 6.18, 22.41], [-2.75, 2.06, 23.06], [-1.58, 3.96, 23.45], [2.03, 5.6, 25.03], [5.34, 7.09, 25.04], [-1.08, 2.48, 25.61], [-0.63, 0.58, 44.08], [-1.53, 4.71, 44.57], [-0.84, 3.79, 42.82], [-1.56, 1.82, 42.76], [-0.83, 0.85, 41.03], [-1.56, 4.76, 41.06], [-0.84, 3.79, 39.34], [-1.56, 1.82, 39.34], [-0.84, 0.85, 37.61], [-1.56, 4.76, 37.61], [-0.84, 3.79, 35.89], [-1.56, 1.82, 35.89], [-0.84, 0.85, 34.17], [-1.56, 4.76, 34.17], [-0.84, 3.79, 32.44], [-1.56, 1.82, 32.44], [-0.84, 0.85, 30.74], [-1.55, 4.76, 30.72], [-0.81, 3.82, 28.96], [-1.57, 1.85, 29.02], [-0.67, 0.69, 27.59], [-1.56, 4.71, 27.21], [-3.48, 4.49, 44.08], [-4.38, 8.63, 44.57], [-3.69, 7.71, 42.82], [-4.42, 5.74, 42.76], [-3.69, 4.76, 41.03], [-4.41, 8.67, 41.06], [-3.69, 7.71, 39.34], [-4.42, 5.74, 39.34], [-3.69, 4.77, 37.61], [-4.42, 8.68, 37.61], [-3.69, 7.71, 35.89], [-4.42, 5.74, 35.89], [-3.69, 4.77, 34.17], [-4.42, 8.68, 34.17], [-3.69, 7.71, 32.44], [-4.42, 5.74, 32.44], [-3.68, 4.77, 30.76], [-4.41, 8.69, 30.72], [-3.65, 7.74, 28.99], [-4.43, 5.81, 29.07], [-3.5, 4.63, 27.74], [-4.4, 8.66, 27.28], [2.22, 2.53, 44.08], [1.33, 6.67, 44.57], [2.02, 5.75, 42.82], [1.29, 3.78, 42.76], [2.02, 2.8, 41.03], [1.3, 6.71, 41.06], [2.02, 5.75, 39.34], [1.29, 3.78, 39.34], [2.02, 2.81, 37.61], [1.29, 6.72, 37.61], [2.02, 5.75, 35.89], [1.29, 3.78, 35.89], [2.02, 2.81, 34.17], [1.29, 6.72, 34.17], [2.02, 5.75, 32.44], [1.29, 3.78, 32.44], [2.01, 2.82, 30.68], [1.3, 6.69, 30.7], [2.02, 5.69, 28.96], [1.3, 3.73, 28.9], [2.06, 2.6, 27.16], [1.4, 6.7, 27.23], [-0.63, 6.45, 44.08], [-1.53, 10.59, 44.57], [-0.84, 9.67, 42.82], [-1.56, 7.7, 42.76], [-0.83, 6.72, 41.03], [-1.56, 10.63, 41.06], [-0.84, 9.67, 39.34], [-1.56, 7.7, 39.34], [-0.84, 6.73, 37.61], [-1.56, 10.64, 37.61], [-0.84, 9.67, 35.89], [-1.56, 7.7, 35.89], [-0.84, 6.73, 34.17], [-1.56, 10.64, 34.17], [-0.84, 9.67, 32.44], [-1.56, 7.7, 32.44], [-0.84, 6.73, 30.69], [-1.57, 10.63, 30.71], [-0.86, 9.64, 28.97], [-1.53, 7.67, 28.91], [-0.71, 6.65, 27.16], [-1.55, 10.64, 27.22], [5.08, 4.49, 44.08], [4.18, 8.63, 44.57], [4.87, 7.71, 42.82], [4.14, 5.74, 42.76], [4.87, 4.76, 41.03], [4.15, 8.67, 41.06], [4.87, 7.71, 39.34], [4.14, 5.74, 39.34], [4.87, 4.77, 37.61], [4.14, 8.68, 37.61], [4.87, 7.71, 35.89], [4.14, 5.74, 35.89], [4.87, 4.77, 34.17], [4.14, 8.68, 34.17], [4.87, 7.71, 32.44], [4.14, 5.74, 32.44], [4.87, 4.77, 30.75], [4.15, 8.68, 30.75], [4.88, 7.72, 29.01], [4.15, 5.76, 29.01], [5.02, 4.58, 27.63], [4.09, 8.8, 27.41], [2.22, 8.41, 44.08], [-7.23, 6.67, 44.57], [-6.55, 5.75, 42.82], [1.29, 9.66, 42.76], [2.02, 8.68, 41.03], [-7.27, 6.71, 41.06], [-6.54, 5.75, 39.34], [1.29, 9.66, 39.34], [2.02, 8.69, 37.61], [-7.27, 6.72, 37.61], [-6.54, 5.75, 35.89], [1.29, 9.66, 35.89], [2.02, 8.69, 34.17], [-7.27, 6.72, 34.17], [-6.54, 5.75, 32.44], [1.29, 9.66, 32.44], [2.01, 8.65, 30.77], [-7.27, 6.73, 30.74], [-6.56, 5.74, 29.02], [1.24, 9.66, 29.09], [2.15, 8.5, 27.75], [-7.23, 6.53, 27.26]], "largest_force_eV_per_A": 0.05}, "notes_on_the_results": {"warnings": ["The joined cell has rearranged, moving an atom of Ag in AgAlS₂ by 1.6 Å, and another search could end elsewhere."]}, "run_times": ["structure search with the learned potential PET-MAD and D3 (228 atoms): 791 s on 16 vCPUs (AMD EPYC).", "r²SCAN+rVV10 potentials and edges of a bulk crystal in our DFT code, 2 runs (2 to 8 atoms): 4 to 5 s each on 16 vCPUs (AMD EPYC).", "HSE06 band edges of a bulk crystal in our DFT code, 2 runs (2 to 8 atoms): 6 to 9 s each on 16 vCPUs (AMD EPYC).", "r²SCAN+rVV10 relaxation of a slab in our DFT code, 5 runs (96 to 228 atoms): 135 to 768 s each on 16 vCPUs (Intel Xeon).", "r²SCAN+rVV10 single point of a slab in our DFT code, 5 runs (96 to 228 atoms): 32 to 157 s each on 16 vCPUs (AMD EPYC, Intel Xeon)."]}